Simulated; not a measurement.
{"material": "amorphous Si₇₆Y₁₄Al₁₀ oxide", "family": "silicate, aluminate and oxynitride glasses", "design": {"Al": 10, "Mg": 0, "Sr": 0, "La": 0, "Y": 14, "Sc": 0, "Ta": 0, "Ti": 0, "nitrogen": 0}, "nominal_atomic_percent": {"Si": 26.39, "Y": 4.86, "Al": 3.47, "O": 65.28}, "method": "One small cell of this glass, which a learned potential quenched from the melt. r²SCAN in the DFT code relaxed the atoms without spin, in a cell whose volume the potential had set, and HSE06 was run on the result. A gap lies between a cell's highest filled and lowest empty levels at Γ, so tail and defect states count. The formation energy is from the elements' crystals and O₂ and N₂ molecules, with no correction. The quench is many orders of magnitude faster than any real melt's, and the glass has no hydrogen or pores, so a deposited film may be denser or lighter. This composition may crystallise or unmix when it is really melted.", "check_against_measurements": "None of these values has been checked against measurements.", "atoms_in_the_cell": {"Al": 4, "O": 52, "Si": 20, "Y": 4}, "shows_crystalline_order": false, "formation_energy_ev_per_atom": -3.035, "r2scan_gap_ev": 4.952, "hse06_gap_ev": 6.031, "relaxation": {"converged": true, "steps": 8, "energy_change_ev": -0.084, "largest_force_left_ev_per_angstrom": 0.066}, "structure_from_the_learned_potential": {"cubic_cell_side_angstrom": 10.512, "positions_angstrom": {"Al": [[5.151, 8.438, 2.473], [5.046, 3.522, 9.56], [6.684, 0.448, 9.926], [0.502, 8.342, 0.754]], "O": [[10.198, 10.348, 7.298], [0.682, 7.852, 7.331], [6.502, 0.411, 8.208], [5.267, 1.443, 10.445], [7.621, 7.118, 5.585], [0.529, 6.628, 1.222], [6.634, 2.145, 6.354], [0.65, 3.374, 4.087], [9.434, 1.083, 2.682], [4.552, 0.626, 6.29], [4.894, 9.997, 1.76], [6.717, 3.259, 8.922], [10.124, 2.184, 6.175], [1.986, 1.065, 7.008], [2.303, 7.973, 0.189], [6.94, 9.919, 5.797], [9.512, 7.63, 3.19], [7.084, 5.086, 3.992], [3.353, 1.605, 1.769], [8.897, 8.357, 8.498], [6.655, 8.632, 3.526], [9.239, 5.093, 2.445], [6.792, 5.087, 1.385], [2.896, 6.967, 6.022], [1.018, 5.852, 3.589], [1.061, 4.316, 6.541], [9.174, 8.401, 0.498], [0.817, 4.299, 9.987], [0.18, 1.953, 8.786], [3.135, 4.447, 4.499], [2.51, 6.1, 8.337], [6.785, 4.78, 6.597], [2.525, 1.12, 4.44], [4.675, 3.548, 7.706], [2.998, 8.688, 8.214], [7.744, 0.762, 0.83], [6.862, 9.236, 10.142], [2.803, 9.379, 5.606], [1.191, 2.075, 0.721], [7.667, 2.972, 2.486], [0.559, 9.598, 1.956], [3.398, 3.38, 10.267], [9.174, 4.718, 5.509], [2.293, 4.097, 2.026], [5.19, 8.028, 5.739], [7.287, 6.72, 9.942], [0.736, 9.337, 9.487], [5.328, 7.248, 1.244], [3.835, 7.985, 3.541], [9.303, 2.771, 0.437], [4.971, 5.268, 10.076], [3.144, 10.464, 10.246]], "Si": [[6.321, 3.406, 7.35], [0.39, 1.314, 7.314], [0.171, 2.863, 10.129], [10.455, 3.691, 5.598], [7.713, 5.466, 5.444], [3.692, 8.125, 5.115], [2.434, 9.172, 9.649], [6.667, 8.411, 5.177], [2.603, 2.841, 1.016], [7.713, 4.589, 2.582], [6.152, 0.589, 6.67], [10.319, 8.977, 8.109], [8.008, 8.171, 9.869], [10.274, 6.338, 2.65], [2.24, 7.422, 7.472], [6.081, 6.132, 0.386], [2.996, 0.481, 5.821], [4.221, 0.557, 0.817], [1.833, 4.458, 3.605], [8.54, 1.939, 1.603]], "Y": [[1.128, 0.919, 2.855], [2.365, 5.681, 10.493], [8.697, 9.437, 2.396], [3.11, 4.659, 6.609]]}}, "structure_relaxed_by_dft": {"cubic_cell_side_angstrom": 10.512, "positions_angstrom": {"Al": [[5.097, 8.375, 2.457], [5.064, 3.475, 9.543], [6.685, 0.448, 9.909], [0.511, 8.325, 0.774]], "O": [[10.179, 10.403, 7.311], [0.654, 7.889, 7.342], [6.424, 0.309, 8.205], [5.26, 1.422, 10.46], [7.585, 7.079, 5.596], [0.554, 6.613, 1.237], [6.651, 2.076, 6.364], [0.681, 3.405, 4.095], [9.435, 1.113, 2.64], [4.546, 0.59, 6.245], [4.809, 9.946, 1.758], [6.731, 3.152, 8.921], [10.14, 2.202, 6.17], [1.999, 1.045, 7.015], [2.29, 8.012, 0.206], [6.925, 9.858, 5.783], [9.496, 7.629, 3.173], [7.115, 5.06, 4.004], [3.366, 1.615, 1.787], [8.857, 8.44, 8.492], [6.609, 8.568, 3.506], [9.294, 5.065, 2.483], [6.869, 5.175, 1.396], [2.85, 6.973, 6.042], [1.045, 5.891, 3.609], [1.095, 4.286, 6.573], [9.196, 8.352, 0.488], [0.848, 4.348, 9.992], [0.235, 2.019, 8.777], [3.156, 4.496, 4.528], [2.499, 6.138, 8.364], [6.83, 4.709, 6.619], [2.48, 1.134, 4.452], [4.693, 3.517, 7.696], [2.971, 8.718, 8.223], [7.768, 0.808, 0.777], [6.888, 9.248, 10.239], [2.767, 9.372, 5.576], [1.201, 2.122, 0.753], [7.66, 2.989, 2.436], [0.524, 9.598, 1.96], [3.409, 3.393, 10.284], [9.214, 4.731, 5.522], [2.335, 4.119, 2.05], [5.143, 8.003, 5.71], [7.276, 6.741, 9.894], [0.713, 9.367, 9.497], [5.27, 7.22, 1.187], [3.769, 7.933, 3.523], [9.322, 2.824, 0.408], [5.037, 5.214, 10.056], [3.104, 10.504, 10.249]], "Si": [[6.336, 3.335, 7.355], [0.414, 1.347, 7.312], [0.209, 2.914, 10.133], [10.491, 3.705, 5.605], [7.726, 5.427, 5.46], [3.641, 8.1, 5.095], [2.405, 9.209, 9.648], [6.629, 8.358, 5.155], [2.632, 2.862, 1.043], [7.749, 4.599, 2.587], [6.137, 0.53, 6.66], [10.302, 9.025, 8.117], [8.007, 8.182, 9.873], [10.288, 6.341, 2.664], [2.211, 7.454, 7.487], [6.102, 6.13, 0.355], [2.983, 0.468, 5.803], [4.207, 0.55, 0.83], [1.858, 4.493, 3.632], [8.556, 1.973, 1.561]], "Y": [[1.112, 0.924, 2.839], [2.399, 5.709, 0.013], [8.687, 9.438, 2.343], [3.123, 4.685, 6.631]]}}, "run_times": ["a learned potential's quench at 7 K/ps in LAMMPS, 4 melts to a run, 4 runs (398 to 400 atoms): 3,426 to 4,750 s each on 4 vCPUs (AMD EPYC).", "a learned potential's quench of 6 small cells in LAMMPS (78 atoms): 223 s on 4 vCPUs (AMD EPYC).", "r²SCAN relaxation, 6 runs (78 to 83 atoms): 23 to 88 s each on 16 vCPUs (AMD EPYC, Intel Xeon).", "r²SCAN single point, 6 runs (78 to 83 atoms): 5 to 11 s each on 16 vCPUs (AMD EPYC).", "HSE06 single point, 6 runs (78 to 83 atoms): 12 to 55 s each on 16 vCPUs (AMD EPYC, Intel Xeon)."]}